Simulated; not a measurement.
{"formula": "Ba4GdPt3O12", "space_group": "C2/m", "property": "magnetic ground state among collinear orders", "method": {"name": "r²SCAN", "program": "dft", "known_error": "On compounds whose moments are Gd's in our tests, it told rightly whether a magnet has a net moment or is an antiferromagnet in 74 of 88, and gave a net moment to 14 of the 68 antiferromagnets. Its competing phases and elements may have used any of our builds. Put on one zero, their energies agreed within 0.13 meV per atom in nine of ten, but about one magnetic run in fifty ended in another state."}, "notes": ["The moments are spins alone, and a site's is that within a sphere whose radius is about 0.4 of its atom's shortest bond.", "A label such as Pt1 counts that element's sites, in the structure's order.", "The values with spin–orbit coupling rest on a further run, with no atom moved and the spins started along c. All the others leave it out.", "The polarisation is averaged over about 0.1 eV.", "Without a U, r²SCAN can turn an insulating oxide or halide with moments into a metal.", "r²SCAN can choose the wrong magnetic order in a metal."], "caution": "Some of these results are doubtful; see the notes after them.", "structure": {"cell": {"a": 10.203, "b": 5.863, "c": 11.129, "beta": 113.54}, "sites": [["Ba", "4i", 0.1313, 0, 0.3737], ["Ba", "4i", 0.2739, 0, 0.8618], ["Gd", "2a", 0, 0, 0], ["Pt", "2d", 0, 0.5, 0.5], ["Pt", "4i", 0.4334, 0, 0.235], ["O", "4i", 0.2396, 0, 0.095], ["O", "4i", 0.376, 0, 0.6038], ["O", "8j", 0.0066, 0.2593, 0.8561], ["O", "8j", 0.1119, 0.2778, 0.6451]], "relaxed_in": "r²SCAN", "starting_structure": "a guess, made by putting other elements into another crystal's structure, and relaxing or resizing it with learned potentials"}, "values": {"magnetic_order": "ferromagnetic", "kind_of_order_is_decided_in_this_method": true, "net_moment_μB_per_formula_unit": 6.01, "magnetisation_T": 0.23, "site_moments_μB": {"Gd": 6.8, "Pt1": -0.07, "Pt2": -0.13, "O1": -0.07, "O2": -0.04, "O3": -0.05, "O4": -0.03}, "spin_polarisation_at_fermi_level_percent": 79, "with_spin_orbit": {"sizes_of_spin_moments_μB": {"Gd": 6.78}, "net_spin_moment_μB_per_formula_unit": 6.33}, "without_it_on_the_same_k_points": {"sizes_of_spin_moments_μB": {"Gd": 6.81}, "net_spin_moment_μB_per_formula_unit": 6.02}, "list_of_orders": [{"order": "parallel spins", "energy_meV_per_magnetic_atom": 0}, {"order": "spins opposed in none of the Gd–Gd pairs at 5.86 Å, none at 5.88 Å and all at 10.64 Å", "energy_meV_per_magnetic_atom": 7.4}, {"order": "spins opposed in half of the Gd–Gd pairs at 5.86 Å, 1/4 at 5.88 Å and 1/4 at 10.64 Å", "energy_meV_per_magnetic_atom": 13.2}, {"order": "spins opposed in all of the Gd–Gd pairs at 5.86 Å, half at 5.88 Å and half at 10.64 Å", "energy_meV_per_magnetic_atom": 18.7}]}, "ground_state": {"method": "r²SCAN", "program": "dft", "energy_above_hull_meV_per_atom": 7}, "notes_on_the_results": {"notes": ["By their coarse meshes of k-points, the list's energies can be several meV off.", "This is the lowest state found from 11 collinear starts. The list's distances and energies, per Gd, are from rougher runs with fewer k-points, on the structure relaxed from parallel spins. With the full k-points, and relaxed only where that promised a gain, the best other state lies 6.8 meV per Gd higher. The list leaves out further states, from +22 up.", "The ground state's Fermi level lies about 0.2 eV below a gap of about 2.3 eV, with 1 hole between them for every 20 atoms. A functional without exact exchange, or a high symmetry, can spread out a carrier that the real crystal traps. The minority spin has a gap of 2.56 eV, with the Fermi level within 0.05 eV of its lower edge."]}}